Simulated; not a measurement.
{"material": "amorphous Y₄₃Si₃₇Al₁₃Ti₇ oxide", "family": "silicate, aluminate and oxynitride glasses", "design": {"Al": 13, "Mg": 0, "Sr": 0, "La": 0, "Y": 43, "Sc": 0, "Ta": 0, "Ti": 7, "nitrogen": 0}, "nominal_atomic_percent": {"Y": 15.81, "Si": 13.6, "Al": 4.78, "Ti": 2.57, "O": 63.23}, "method": "One small cell of this glass, which a learned potential quenched from the melt. r²SCAN in the DFT code relaxed the atoms without spin, in a cell whose volume the potential had set, and HSE06 was run on the result. A gap lies between a cell's highest filled and lowest empty levels at Γ, so tail and defect states count. The formation energy is from the elements' crystals and O₂ and N₂ molecules, with no correction. The quench is many orders of magnitude faster than any real melt's, and the glass has no hydrogen or pores, so a deposited film may be denser or lighter. This composition may crystallise or unmix when it is really melted.", "check_against_measurements": "None of these values has been checked against measurements.", "atoms_in_the_cell": {"Al": 4, "O": 50, "Si": 11, "Ti": 2, "Y": 12}, "shows_crystalline_order": false, "formation_energy_ev_per_atom": -3.361, "r2scan_gap_ev": 3.906, "hse06_gap_ev": 5.298, "relaxation": {"converged": true, "steps": 7, "energy_change_ev": -0.099, "largest_force_left_ev_per_angstrom": 0.042}, "structure_from_the_learned_potential": {"cubic_cell_side_angstrom": 10.173, "positions_angstrom": {"Al": [[9.969, 8.434, 2.581], [7.115, 8.035, 9.186], [4.862, 1.424, 1.324], [1.486, 0.697, 0.793]], "O": [[3.15, 0.443, 1.436], [0.305, 6.931, 1.744], [5.341, 2.49, 2.638], [7.916, 9.115, 0.167], [8.714, 1.596, 10.067], [0.313, 1.756, 3.546], [2.176, 8.941, 7.145], [8.283, 8.043, 2.884], [6.16, 0.913, 0.173], [0.419, 9.565, 1.348], [3.73, 7.352, 5.369], [4.176, 2.501, 0.063], [8.316, 6.718, 9.405], [1.622, 0.575, 9.186], [8.405, 4.684, 0.85], [4.511, 1.88, 6.116], [1.021, 2.376, 0.859], [0.596, 5.224, 6.404], [6.042, 6.831, 4.236], [3.692, 5.438, 9.209], [3.417, 8.016, 2.468], [4.705, 4.016, 7.304], [5.727, 6.609, 6.855], [9.656, 9.724, 8.107], [9.298, 2.513, 6.111], [9.16, 4.349, 8.445], [1.693, 6.245, 3.935], [7.032, 1.774, 4.653], [5.196, 10.026, 2.581], [5.603, 7.245, 9.459], [7.922, 0.8, 2.167], [5.66, 9.091, 5.461], [6.655, 4.608, 9.011], [4.055, 0.104, 8.243], [9.455, 7.764, 6.415], [2.435, 5.326, 1.668], [7.275, 8.751, 7.635], [7.6, 3.883, 3.222], [7.269, 1.688, 7.429], [3.038, 4.003, 5.064], [0.201, 4.446, 2.989], [0.903, 6.147, 8.894], [2.458, 8.419, 9.703], [5.515, 3.984, 4.765], [5.267, 5.867, 1.897], [1.557, 1.28, 5.945], [0.499, 8.859, 4.151], [1.339, 3.522, 8.266], [2.859, 0.024, 3.948], [8.461, 0.009, 5.713]], "Si": [[6.366, 3.011, 3.737], [7.976, 1.607, 6.006], [5.364, 7.479, 5.553], [8.696, 9.045, 6.971], [7.705, 0.508, 0.57], [0.486, 4.903, 7.983], [2.625, 9.581, 8.588], [1.084, 5.719, 2.532], [3.636, 9.582, 2.646], [8.134, 5.082, 9.499], [4.353, 3.452, 5.821]], "Ti": [[5.261, 5.607, 8.305], [1.037, 0.439, 4.478]], "Y": [[3.767, 10.071, 5.998], [5.347, 1.971, 8.41], [3.938, 5.825, 3.631], [0.117, 8.036, 9.689], [1.286, 7.302, 5.815], [9.233, 2.791, 1.898], [0.855, 3.493, 5.018], [7.29, 6.006, 2.509], [7.058, 9.619, 3.738], [3.859, 6.984, 0.551], [9.997, 1.79, 8.291], [2.517, 3.791, 10.148]]}}, "structure_relaxed_by_dft": {"cubic_cell_side_angstrom": 10.173, "positions_angstrom": {"Al": [[9.975, 8.448, 2.604], [7.108, 8.048, 9.166], [4.859, 1.406, 1.315], [1.494, 0.711, 0.796]], "O": [[3.161, 0.438, 1.439], [0.308, 6.947, 1.749], [5.343, 2.434, 2.656], [7.926, 9.116, 0.154], [8.705, 1.598, 10.098], [0.359, 1.785, 3.511], [2.154, 8.963, 7.151], [8.288, 8.037, 2.893], [6.165, 0.911, 0.169], [0.429, 9.582, 1.365], [3.707, 7.343, 5.399], [4.172, 2.497, 0.054], [8.309, 6.725, 9.377], [1.621, 0.601, 9.189], [8.406, 4.7, 0.848], [4.539, 1.874, 6.137], [1.028, 2.396, 0.847], [0.581, 5.24, 6.411], [6.001, 6.835, 4.225], [3.707, 5.458, 9.204], [3.392, 7.998, 2.47], [4.693, 4.008, 7.32], [5.747, 6.591, 6.844], [9.652, 9.75, 8.115], [9.331, 2.491, 6.091], [9.147, 4.342, 8.454], [1.674, 6.212, 3.949], [7.016, 1.764, 4.684], [5.224, 9.956, 2.519], [5.597, 7.255, 9.43], [7.928, 0.773, 2.177], [5.643, 9.076, 5.468], [6.634, 4.613, 9.049], [4.049, 0.098, 8.266], [9.454, 7.776, 6.439], [2.429, 5.328, 1.657], [7.271, 8.787, 7.633], [7.588, 3.854, 3.222], [7.329, 1.7, 7.452], [3.031, 3.984, 5.089], [0.193, 4.449, 2.943], [0.884, 6.134, 8.92], [2.438, 8.428, 9.704], [5.5, 3.971, 4.762], [5.268, 5.868, 1.887], [1.593, 1.274, 5.871], [0.515, 8.875, 4.167], [1.325, 3.526, 8.249], [2.925, 0.003, 3.947], [8.448, 0.002, 5.71]], "Si": [[6.352, 2.988, 3.756], [7.992, 1.598, 6.007], [5.339, 7.472, 5.559], [8.704, 9.066, 6.978], [7.699, 0.498, 0.582], [0.469, 4.902, 7.986], [2.605, 9.591, 8.594], [1.086, 5.729, 2.522], [3.657, 9.553, 2.629], [8.124, 5.093, 9.494], [4.353, 3.446, 5.838]], "Ti": [[5.265, 5.611, 8.308], [1.103, 0.462, 4.402]], "Y": [[3.761, 10.071, 6.02], [5.367, 1.973, 8.41], [3.926, 5.855, 3.628], [0.107, 8.035, 9.704], [1.273, 7.323, 5.817], [9.228, 2.796, 1.874], [0.861, 3.531, 4.997], [7.28, 5.977, 2.526], [7.056, 9.598, 3.756], [3.876, 6.999, 0.541], [9.952, 1.798, 8.317], [2.517, 3.801, 10.128]]}}, "run_times": ["a learned potential's quench at 7 K/ps in LAMMPS, 4 melts to a run, 4 runs (397 to 400 atoms): 4,037 to 4,816 s each on 4 vCPUs (AMD EPYC).", "a learned potential's quench of 6 small cells in LAMMPS (79 atoms): 176 s on 4 vCPUs (AMD EPYC).", "r²SCAN relaxation, 6 runs (76 to 79 atoms): 19 to 79 s each on 16 vCPUs (AMD EPYC, Intel Xeon).", "r²SCAN single point, 6 runs (76 to 79 atoms): 5 to 10 s each on 16 vCPUs (AMD EPYC, Intel Xeon).", "HSE06 single point, 6 runs (76 to 79 atoms): 15 to 57 s each on 16 vCPUs (AMD EPYC, Intel Xeon)."]}